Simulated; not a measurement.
{"formula": "Na3HfF8", "space_group": "Cmcm", "property": "magnetic ground state among collinear orders", "method": {"name": "r²SCAN", "program": "dft", "known_error": "On insulators without a U in our tests, it told rightly whether a magnet has a net moment or is an antiferromagnet in 124 of 135, missed measured ordered moments by 0.4 μB on average, and gave an order to 9 of 22 that really have none. Its competing phases and elements may have used any of our builds. Put on one zero, their energies agreed within 0.13 meV per atom in nine of ten, but about one magnetic run in fifty ended in another state."}, "notes": ["The moments are spins alone, and a site's is that within a sphere whose radius is about 0.4 of its atom's shortest bond.", "A label such as F1 counts that element's sites, in the structure's order.", "The values with spin–orbit coupling rest on a further run, with no atom moved and the spins started along c. All the others leave it out.", "Where the moments lie on non-metals, the gap in r²SCAN can be far narrower than a hybrid functional's."], "caution": "Some of these results are doubtful; see the notes after them.", "structure": {"cell": {"a": 7.308, "b": 14.195, "c": 7.087}, "sites": [["Na", "4c", 0, 0.0795, 0.25], ["Na", "8g", 0.2316, 0.3899, 0.25], ["Hf", "4c", 0, 0.6424, 0.25], ["F", "8f", 0, 0.0629, 0.5611], ["F", "8f", 0, 0.3662, 0.0335], ["F", "8g", 0.1952, 0.7398, 0.25], ["F", "8g", 0.199, 0.5448, 0.25]], "relaxed_in": "r²SCAN", "starting_structure": "a guess, made by putting other elements into another crystal's structure, and relaxing or resizing it with learned potentials"}, "values": {"magnetic_order": "antiferromagnetic", "kind_of_order_is_decided_in_this_method": true, "net_moment_μB_per_formula_unit": 0.0, "site_moments_μB": {"F1": [0.48, -0.48]}, "with_spin_orbit": {"sizes_of_spin_moments_μB": {"F": {"from": 0.0, "to": 0.48}}}, "without_it_on_the_same_k_points": {"sizes_of_spin_moments_μB": {"F": {"from": 0.0, "to": 0.48}}}, "list_of_orders": [{"order": "the ground state's order (spins opposed in all of the F1–F1 pairs at 2.68 Å and none at 6.50 Å)", "energy_meV_per_magnetic_atom": -0.7}, {"order": "spins opposed in all of the F1–F1 pairs at 2.68 Å and half at 6.50 Å", "energy_meV_per_magnetic_atom": -0.7}, {"order": "spins opposed in all of the F1–F1 pairs at 2.68 Å and all at 6.50 Å", "energy_meV_per_magnetic_atom": -0.7}, {"order": "spins opposed in half of the F1–F1 pairs at 2.68 Å and half at 6.50 Å", "energy_meV_per_magnetic_atom": -0.3}, {"order": "parallel spins", "energy_meV_per_magnetic_atom": 0}]}, "ground_state": {"method": "r²SCAN", "program": "dft", "energy_above_hull_meV_per_atom": 52}, "notes_on_the_results": {"notes": ["By their coarse meshes of k-points, the list's energies can be several meV off.", "The lowest orders that were compared lie within 1 meV per magnetic atom of each other, so in this method the crystal would order only below about 10 K, if at all, unless other pairs of spins couple more strongly.", "Learned potentials relaxed some other structures of this formula and put them higher, and DFT didn't calculate them, so one may still be lower.", "Spins are parallel out to 1.99 Å, and opposed in all of the F1–F1 pairs at 2.68 Å.", "This is the lowest state found from 16 collinear starts. The list's distances and energies, per magnetic atom, are from rougher runs with fewer k-points, on the structure relaxed from parallel spins. With the full k-points, and relaxed only where that promised a gain, this state lies 0.7 meV per magnetic atom below parallel spins. Relaxing this order promised next to no gain, so its structure is the one to which the parallel start relaxed. The list leaves out further states, from −0.3 up. The atoms that count as magnetic here are 1/4 of the F."]}}